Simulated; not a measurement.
{"material": "Fm-3m Co₂MnSi(111) on I4/mmm Ca₄Sb₂O(001)", "family": "metals on semiconductors and insulators", "design": {"substrate": "Ca4Sb2O", "film": "Co2MnSi", "fit": 1}, "method": "One abrupt interface between two stoichiometric slabs in vacuum, at 0 K, with the film strained to the substrate. Indices are on the axes of each space group's standard setting. Each crystal was relaxed beforehand in r²SCAN+rVV10 in VASP. The learned potential PET-MAD ranked its faces and endings, and with D3 chose the arrangement, and but for magnetic metals and some other magnets set the film's thinning and inner displacements and each slab's far face, which DFT holds as they are. r²SCAN+rVV10 in our DFT code (PAW, 480 eV, dipole correction) relaxed up to 6 Å on each side of the interface, and the same atoms of each slab alone, for up to three pairs of endings. The values are those of the pair with the highest work of separation less the cost of its two cuts, which is the potential's less what the bare slabs gain in DFT. Band edges are those of the unstrained bulk crystals in HSE06, plus any spin–orbit shift from r²SCAN in VASP, lined up by the atoms' potentials in each slab's middle, and followed to the interface along any field there.", "check_against_measurements": {"summary": "The barriers were compared with published measurements on 249 pairs, whatever face was measured and with a pair's two barriers related by its measured gap, and were 0.45 eV off for electrons and 0.53 for holes (root mean square), with the largest misses on wide gaps. Their differences between two substrates under one metal beat predicting none, though for electrons only narrowly without the gaps of over 5 eV, but those between two metals on one substrate didn't: they were 0.44 eV off against 0.38, though 70% of those measured at 0.2 eV or more had the right sign. The works were compared with those of 62 pairs, mostly from liquid drops on ceramics or glass and then raised by 28% (the median by which the solid metals' calculated surface energies exceed their liquids' measured surface tensions), and were 0.76 J/m² too high on average, most of all on nitrides, SiC and diamond, and their differences were worse than predicting none (1.04 against 0.54 J/m²). The dipole is unchecked. Where two metals' barriers were calculated to differ by 0.65 eV or more, the measured difference was typically a third of that, so a ranking of metals is the calculation's, and may not hold in real contacts. The 25 electron barriers that were calculated at 0.6 eV or less, with 1.5 eV or more for holes, were 0.5 eV too low on average. About a fifth of the library was added after this comparison: most of its magnets, ordered alloys and semimetals, every crystal of over 24 atoms, and those with Pr, Nd or a noble gas. Eleven electron barriers with those metals, seven of them Cr's, were then 0.77 eV off, or 0.43 without Cr on BN, which was 2.2 eV too low. Three more were stopped unfinished.", "properties": {"electron barrier": {"bar": "missed, with an error in a change of substrate of 0.63 eV, against a bar of 0.40 and 1.31 for predicting no change", "least_change_taken_as_resolved": "0.65 eV"}, "hole barrier": {"bar": "missed, with an error in a change of substrate of 0.80 eV, against a bar of 0.40 and 1.71 for predicting no change", "least_change_taken_as_resolved": "0.8 eV"}}, "failed": {"a barrier's change between two metals on one substrate": "an error of 0.44 eV, against a bar of 0.40 and 0.38 for predicting no change", "work of separation": "an error in a change of 1.04 J/m², against a bar of 0.45 and 0.54 for predicting no change"}}, "known_limit": "Against measurements of liquid metals on crystals with a gap, this method's works of separation did worse than predicting no change. They are those of ideal, clean faces, and can be many times the measured ones, above all on diamond, SiC and nitrides. Our DFT code often warns that a k-mesh, which is shifted off Γ, lacks the crystal's symmetry. For 107 bulk crystals with that warning, the HSE06 gaps were within 0.1 eV of VASP's. Its effect on the slabs is untested.", "warnings": ["Nothing tests how far the two crystals would react in time, or whether this interface could be grown. Other faces, endings or oxygen contents can give very different values."], "caution": "Some of these results are doubtful; see the notes after them.", "substrate": {"formula": "Ca4Sb2O", "space_group": "I4/mmm", "lattice_lengths_A": [4.679, 4.679, 16.253], "face": "(001)", "cells_in_the_ending": 1, "outer_planes_before_relaxing": "Ca, Sb at 0.4 Å, Ca₂O at 2.7 Å", "on_the_relaxed_bare_face": "each element's outermost atom lies at a depth of 0.0 Å for Ca, 0.2 Å for Sb and 2.5 Å for O", "hse06_gap_eV": 1.36, "r2scan_rvv10_gap_without_spin_orbit_coupling_eV": 1.24, "spin_orbit_coupling_included": true, "bare_ionisation_energy_eV": 4.02, "bare_electron_affinity_eV": 2.66}, "film": {"formula": "Co2MnSi", "space_group": "Fm-3m", "lattice_lengths_A": [5.573, 5.573, 5.573], "face": "(111)", "cells_in_the_ending": 1, "outer_planes_before_relaxing": "Co, Mn at 0.8 Å, Co at 1.6 Å, Si at 2.4 Å", "on_the_relaxed_bare_face": "each element's outermost atom lies at a depth of 0.0 Å for Co, 0.8 Å for Mn and 2.4 Å for Si", "note": "The lattice lengths are the unstrained crystal's, and the bare levels the strained film's.", "bare_work_function_eV": 3.85}, "fit": "5 cells of Co₂MnSi(111) on 3 of Ca₄Sb₂O(001), with [1-21] along [1-10], in 65.7 Å² and 143 atoms; the film is strained by +0.8% and −3.0% in the plane and +1.3% along its normal", "values": {"electron_barrier_eV": 0.13, "hole_barrier_eV": 1.24, "work_of_separation_J_per_m2": 1.65, "shortest_distance_across_A": 2.6, "interface_dipole_eV": 1.06}, "standard_errors": {"electron_barrier_eV": 0.2, "hole_barrier_eV": 0.2, "interface_dipole_eV": 0.2}, "definitions": {"electron_barrier_eV": "The substrate's conduction edge less the Fermi level.", "hole_barrier_eV": "The Fermi level less the substrate's valence edge.", "work_of_separation_J_per_m2": "The energy to part the interface into two relaxed slabs, with the film still strained.", "shortest_distance_across_A": "The shortest distance between an atom of the substrate and one of the film.", "interface_dipole_eV": "How far joining raises the film's levels against the substrate's, from where a common vacuum level puts them.", "standard_errors": "Rough allowances for tied endings, a field in a slab, charge in r²SCAN's bands or a semimetal's gap on the k-mesh. They aren't statistical, and leave out the method's own error."}, "search": ["the learned potential PET-MAD, with D3's dispersion, relaxed 30 placings of 3 pairs of endings, and has a work of separation of 1.96 J/m² for this one", "Ca₄Sb₂O ends, before relaxing and in one cell of its face, in Ca, Sb at 0.4 Å, Ca₂O at 2.7 Å", "Co₂MnSi ends, before relaxing and in one cell of its face, in Co, Mn at 0.8 Å, Co at 1.6 Å, Si at 2.4 Å", "the potential has no spin, and was given Ni in place of Co", "in the search, ferromagnetic Co₂MnSi kept its bulk's structure throughout"], "other_endings": ["in the same DFT with Co₂MnSi ending in Si, Co at 0.8 Å, Mn at 1.6 Å, Co at 2.4 Å, which ranks 0.24 J/m² behind: electron barrier 0.67 eV, hole barrier 0.70 eV, dipole +1.82 eV and work of separation 1.11 J/m², with a bare work function of 5.15 eV for Co₂MnSi and Si–Ca nearest across (its joined cell's furthest atom, of Ca, moved 0.39 Å)", "in the same DFT with Co₂MnSi ending in Mn, Co at 0.8 Å, Si at 1.6 Å, Co at 2.4 Å, which ranks 0.30 J/m² behind: electron barrier 0.07 eV, hole barrier 1.29 eV, dipole +1.34 eV and work of separation 1.23 J/m², with a bare work function of 4.07 eV for Co₂MnSi and Mn–Ca nearest across (its joined cell's furthest atom, of Mn, moved 0.25 Å; less sure, for charge in r²SCAN's own bands and an unsettled relaxation)"], "bonding": "shortest distance across 2.60 Å (Co–Sb, the film's atom first); contacts within 1.17 times their covalent radii and 0.7 Å of both atoms' shortest: Co–Sb 7.6 per nm² at 2.60–2.83 Å, Co–Ca 13.7 per nm² at 2.67–3.30 Å, Mn–Sb 4.6 per nm² at 2.99–3.14 Å, Mn–Ca 7.6 per nm² at 3.01–3.36 Å", "structure": {"cell_A": [[4.679, 4.679, 0.0], [-9.358, 4.679, 0.0], [0.0, 0.0, 50.4]], "symbols": "Ca Sb Ca Ca O Sb Ca Ca Sb Ca Ca O Sb Ca Ca Sb Ca Ca O Sb Ca Ca Sb Ca Ca O Sb Ca Ca Sb Ca Ca O Sb Ca Ca Sb Ca Ca O Sb Ca Ca Sb Ca Ca O Sb Ca Ca Sb Ca Ca O Sb Ca Ca Sb Ca Ca O Sb Ca Si Co Mn Co Si Co Mn Co Si Co Mn Co Si Co Mn Co Si Co Mn Co Si Co Mn Co Si Co Mn Co Si Co Mn Co Si Co Mn Co Si Co Mn Co Si Co Mn Co Si Co Mn Co Si Co Mn Co Si Co Mn Co Si Co Mn Co Si Co Mn Co Si Co Mn Co Si Co Mn Co Si Co Mn Co Si Co Mn Co", "substrate_atoms": 63, "positions_from_the_learned_potential_A": [[-4.68, 4.68, 7.57], [-2.34, 7.02, 7.81], [-7.02, 4.68, 10.1], [0.0, 7.02, 10.1], [-4.68, 4.68, 10.04], [-2.34, 7.02, 12.37], [-4.68, 4.68, 12.79], [-2.34, 7.02, 15.54], [-4.68, 4.68, 15.97], [-0.0, 7.02, 18.23], [-7.02, 4.68, 18.23], [-2.34, 7.02, 18.23], [-4.68, 4.68, 20.49], [-2.34, 7.02, 20.92], [-4.68, 4.68, 23.67], [-2.34, 7.02, 24.09], [-2.36, 4.68, 26.3], [-4.67, 6.99, 26.29], [-4.69, 4.66, 26.25], [-2.34, 7.0, 28.6], [-4.83, 4.56, 28.9], [-4.68, 9.36, 7.57], [2.34, 2.34, 7.81], [2.34, 4.68, 10.1], [-4.68, 7.02, 10.1], [-4.68, 9.36, 10.04], [2.34, 2.34, 12.37], [-4.68, 9.36, 12.79], [2.34, 2.34, 15.54], [4.68, 4.68, 15.97], [-4.68, 7.02, 18.23], [2.34, 4.68, 18.23], [2.34, 2.34, 18.23], [-4.68, 9.36, 20.49], [2.34, 2.34, 20.92], [0.0, 0.0, 23.67], [2.34, 2.34, 24.09], [-7.01, 4.69, 26.28], [-0.01, 2.35, 26.33], [0.0, 0.01, 26.3], [-6.97, 6.99, 28.74], [-4.57, 9.27, 28.73], [0.0, 4.68, 7.57], [-2.34, 2.34, 7.81], [-2.34, 4.68, 10.1], [0.0, 2.34, 10.1], [-0.0, 4.68, 10.04], [-2.34, 2.34, 12.37], [-0.0, 4.68, 12.79], [-2.34, 2.34, 15.54], [-0.0, 4.68, 15.97], [-0.0, 2.34, 18.23], [-2.34, 4.68, 18.23], [-2.34, 2.34, 18.23], [-0.0, 4.68, 20.49], [-2.34, 2.34, 20.92], [0.0, 4.68, 23.67], [-2.34, 2.34, 24.09], [2.36, 4.67, 26.32], [-4.66, 2.35, 26.29], [0.02, 4.68, 26.3], [-2.38, 2.41, 28.76], [-0.02, 4.79, 28.72], [0.23, 6.87, 42.83], [-2.26, 1.57, 42.01], [0.85, 4.69, 41.2], [0.23, 6.87, 40.38], [-2.26, 1.57, 39.57], [0.85, 4.69, 38.75], [0.23, 6.87, 37.94], [-2.26, 1.57, 37.12], [0.85, 4.69, 36.31], [0.23, 6.87, 35.49], [-2.26, 1.57, 34.68], [0.85, 4.69, 33.86], [0.23, 6.87, 33.05], [-2.26, 1.57, 32.24], [0.85, 4.69, 31.42], [0.23, 6.87, 30.61], [-7.26, 5.0, 42.83], [-5.07, 4.38, 42.01], [-1.95, 7.5, 41.2], [-7.26, 5.0, 40.38], [-5.07, 4.38, 39.57], [-1.95, 7.5, 38.75], [-7.26, 5.0, 37.94], [-5.07, 4.38, 37.12], [-1.95, 7.5, 36.31], [-7.26, 5.0, 35.49], [-5.07, 4.38, 34.68], [-1.95, 7.5, 33.86], [-7.26, 5.0, 33.05], [-5.07, 4.38, 32.24], [-1.95, 7.5, 31.42], [-7.26, 5.0, 30.61], [-3.51, 5.94, 42.83], [-1.33, 5.31, 42.01], [-2.89, 3.75, 41.2], [-3.51, 5.94, 40.38], [-1.33, 5.31, 39.57], [-2.89, 3.75, 38.75], [-3.51, 5.94, 37.94], [-1.33, 5.31, 37.12], [-2.89, 3.75, 36.31], [-3.51, 5.94, 35.49], [-1.33, 5.31, 34.68], [-2.89, 3.75, 33.86], [-3.51, 5.94, 33.05], [-1.33, 5.31, 32.24], [-2.89, 3.75, 31.42], [-3.51, 5.94, 30.61], [-0.7, 3.13, 42.83], [1.48, 2.51, 42.01], [-0.08, 0.95, 41.2], [-0.7, 3.13, 40.38], [1.48, 2.51, 39.57], [-0.08, 0.95, 38.75], [-0.7, 3.13, 37.94], [1.48, 2.51, 37.12], [-0.08, 0.95, 36.31], [-0.7, 3.13, 35.49], [1.48, 2.51, 34.68], [-0.08, 0.95, 33.86], [-0.7, 3.13, 33.05], [1.48, 2.51, 32.24], [-0.08, 0.95, 31.42], [-0.7, 3.13, 30.61], [3.04, 4.07, 42.83], [-4.14, 8.12, 42.01], [-5.7, 6.56, 41.2], [3.04, 4.07, 40.38], [-4.14, 8.12, 39.57], [-5.7, 6.56, 38.75], [3.04, 4.07, 37.94], [-4.14, 8.12, 37.12], [-5.7, 6.56, 36.31], [3.04, 4.07, 35.49], [-4.14, 8.12, 34.68], [-5.7, 6.56, 33.86], [3.04, 4.07, 33.05], [-4.14, 8.12, 32.24], [-5.7, 6.56, 31.42], [3.04, 4.07, 30.61]], "relaxed_positions_A": [[-4.68, 4.68, 7.57], [-2.34, 7.02, 7.81], [-7.02, 4.68, 10.1], [0.0, 7.02, 10.1], [-4.68, 4.68, 10.04], [-2.34, 7.02, 12.37], [-4.68, 4.68, 12.79], [-2.34, 7.02, 15.54], [-4.68, 4.68, 15.97], [0.0, 7.02, 18.23], [-7.02, 4.68, 18.23], [-2.34, 7.02, 18.23], [-4.68, 4.68, 20.49], [-2.34, 7.02, 20.92], [-4.68, 4.68, 23.67], [-2.34, 7.02, 24.09], [-2.36, 4.67, 26.31], [-4.67, 6.99, 26.29], [-4.68, 4.67, 26.22], [-2.3, 7.01, 28.55], [-4.81, 4.63, 29.06], [-4.68, 9.36, 7.57], [2.34, 2.34, 7.81], [2.34, 4.68, 10.1], [-4.68, 7.02, 10.1], [-4.68, 9.36, 10.04], [2.34, 2.34, 12.37], [-4.68, 9.36, 12.79], [2.34, 2.34, 15.54], [4.68, 4.68, 15.97], [-4.68, 7.02, 18.23], [2.34, 4.68, 18.23], [2.34, 2.34, 18.23], [-4.68, 9.36, 20.49], [2.34, 2.34, 20.92], [0.0, 0.0, 23.67], [2.34, 2.34, 24.09], [-7.0, 4.7, 26.31], [-0.02, 2.33, 26.37], [0.0, -0.01, 26.32], [-7.02, 7.04, 28.7], [-4.57, 9.18, 28.85], [0.0, 4.68, 7.57], [-2.34, 2.34, 7.81], [-2.34, 4.68, 10.1], [0.0, 2.34, 10.1], [-0.0, 4.68, 10.04], [-2.34, 2.34, 12.37], [0.0, 4.68, 12.79], [-2.34, 2.34, 15.54], [0.0, 4.68, 15.97], [0.0, 2.34, 18.23], [-2.34, 4.68, 18.23], [-2.34, 2.34, 18.23], [0.0, 4.68, 20.49], [-2.34, 2.34, 20.92], [0.0, 4.68, 23.67], [-2.34, 2.34, 24.09], [2.35, 4.65, 26.37], [-4.66, 2.35, 26.32], [0.0, 4.68, 26.31], [-2.33, 2.31, 28.81], [-0.08, 4.78, 28.81], [0.27, 7.09, 42.88], [-2.22, 1.78, 42.06], [0.9, 4.9, 41.25], [0.27, 7.09, 40.43], [-2.22, 1.78, 39.62], [0.9, 4.9, 38.8], [0.27, 7.09, 37.99], [-2.22, 1.78, 37.17], [0.9, 4.9, 36.36], [0.26, 7.09, 35.55], [-2.25, 1.77, 34.77], [0.86, 4.87, 34.02], [0.23, 7.09, 33.08], [-2.3, 1.72, 32.39], [0.75, 4.79, 31.7], [0.39, 6.9, 30.68], [-7.21, 5.22, 42.88], [-5.03, 4.59, 42.06], [-1.91, 7.71, 41.25], [-7.21, 5.22, 40.43], [-5.03, 4.59, 39.62], [-1.91, 7.71, 38.8], [-7.21, 5.22, 37.99], [-5.03, 4.59, 37.17], [-1.91, 7.71, 36.36], [-7.21, 5.21, 35.56], [-5.04, 4.59, 34.71], [-1.92, 7.7, 33.91], [-7.21, 5.18, 33.09], [-5.02, 4.65, 32.24], [-1.84, 7.72, 31.43], [-7.29, 5.27, 30.7], [-3.47, 6.15, 42.88], [-1.29, 5.53, 42.06], [-2.85, 3.97, 41.25], [-3.47, 6.15, 40.43], [-1.29, 5.53, 39.62], [-2.85, 3.97, 38.8], [-3.47, 6.15, 37.99], [-1.29, 5.53, 37.17], [-2.85, 3.97, 36.36], [-3.48, 6.15, 35.56], [-1.32, 5.52, 34.75], [-2.87, 3.94, 33.92], [-3.49, 6.14, 33.12], [-1.34, 5.52, 32.33], [-2.84, 3.91, 31.46], [-3.42, 6.22, 30.76], [-0.66, 3.34, 42.88], [1.52, 2.72, 42.06], [-0.04, 1.16, 41.25], [-0.66, 3.34, 40.43], [1.52, 2.72, 39.62], [-0.04, 1.16, 38.8], [-0.66, 3.34, 37.99], [1.52, 2.72, 37.17], [-0.04, 1.16, 36.36], [-0.67, 3.34, 35.57], [1.51, 2.69, 34.75], [-0.08, 1.12, 33.99], [-0.72, 3.29, 33.15], [1.45, 2.65, 32.35], [-0.14, 1.01, 31.63], [-0.69, 3.07, 30.78], [3.08, 4.28, 42.88], [-4.09, 8.33, 42.06], [-5.65, 6.78, 41.25], [3.08, 4.28, 40.43], [-4.09, 8.33, 39.62], [-5.65, 6.78, 38.8], [3.08, 4.28, 37.99], [-4.09, 8.33, 37.17], [-5.65, 6.78, 36.36], [3.08, 4.27, 35.56], [-4.1, 8.31, 34.74], [-5.68, 6.77, 33.89], [3.02, 4.23, 33.09], [-4.06, 8.29, 32.31], [-5.72, 6.88, 31.39], [2.69, 4.45, 30.57]], "largest_force_eV_per_A": 0.065}, "notes_on_the_results": {"warnings": ["The Fermi level has reached r²SCAN's own conduction band, whose carriers hold it back, so the barriers are less sure. The edges are read just behind the relaxed atoms."]}, "run_times": ["structure search with the learned potential PET-MAD and D3 (143 atoms): 186 s on 16 vCPUs (AMD EPYC).", "r²SCAN+rVV10 potentials and edges of a bulk crystal in our DFT code (7 atoms): 9 s on 16 vCPUs (AMD EPYC).", "HSE06 band edges of a bulk crystal in our DFT code (7 atoms): 9 s on 16 vCPUs (AMD EPYC).", "r²SCAN+rVV10 relaxation of a slab in our DFT code, 12 runs (63 to 143 atoms): 29 to 5,654 s each on 16 vCPUs (AMD EPYC, Intel Xeon).", "r²SCAN+rVV10 single point of a slab in our DFT code, 3 runs (143 atoms): 986 to 2,225 s each on 60 vCPUs (AMD EPYC, Intel Xeon).", "r²SCAN+rVV10 single point of a slab in our DFT code, 3 runs (63 to 80 atoms): 59 to 864 s each on 16 vCPUs (AMD EPYC, Intel Xeon).", "r²SCAN+rVV10 single point of a slab in our DFT code (80 atoms): 2,293 s on 16 vCPUs (Intel Xeon).", "r²SCAN+rVV10 relaxation of a slab in our DFT code (143 atoms): 13,943 s on 16 vCPUs (Intel Xeon)."]}